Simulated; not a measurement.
{"subject": "Diffusion of Sb along the Σ11 (113)[1-10] symmetric tilt boundary of Ir (fcc)", "series": ["Solutes and the host's own atoms diffusing along the Σ11 (113)[1-10] symmetric tilt boundary of Ir (fcc), in which the moving element changes", "Diffusion of Sb along grain boundaries of Ir (fcc), in which the boundary changes", "Diffusion of Sb along the Σ11 (113)[1-10] symmetric tilt boundary of metals, in which the host changes"], "method": "Plane-wave PAW r²SCAN, at a cutoff of 570 eV, with no spin–orbit coupling, zero-point energy, tunnelling or entropy. The periodic cell has 154 sites and one defect, 9.0 Å from its images. Its size is fixed, as are the atoms at its second boundary, 12.9 Å away. The perfect crystal's cell has 108 sites, and meshes that are about as dense. A learned potential proposed the defect's forms and the hops between them, some of several atoms at once, within about 4.5 Å of the boundary. An optimiser of ours then relaxed on r²SCAN's forces the forms that might be lowest, and the forms and saddles of the lowest routes, aiming at 0.03 eV/Å, on 4 k-points and with a Gaussian smearing of 0.25 eV. Those runs had no spin. It passed by those of the host's hops that the potential, corrected by the case's DFT results, put about 0.3 eV or more under their route's top. Hops in which atoms pass from site to site in a ring round the cell were left out. Each relaxed hop was traced from end to end, in steps that move no atom by more than about 1 Å, so a short one may have no points but its ends and its top. No frequencies were calculated. Each energy is a single point on 28 k-points, with a search for lower electronic states, extrapolated from a smearing of 0.15 eV. There the program solves a few k-points and interpolates to the rest, and the search's trials take a coarser mesh. The other methods are such single points on r²SCAN's deciding structures, on 28 k-points, scaled to their own volume of Ir: PBEsol (330 eV, lengths × 0.9959) and RPBE (330 eV, lengths × 1.011). Lengths, charges and moments are r²SCAN's. A route is a chain of hops that carries Sb on without end, at least partly along the named direction, and its migration barrier is its highest point over that defect's lowest form. A guest and its vacancy or extra atom travel together, within about half the cell's width, so routes on which they part are left out. Each activation energy counts from the lowest state in its own cell, so where the boundary binds the mover it can have a higher one than the crystal and still carry more. An activation energy adds the cost of forming that defect from the lowest state of Sb in the same cell, with the host's atoms taken from or given to the perfect crystal.", "known_errors": "In random cases without a gap, a second search, twice as hard and on another potential, changed the easiest direction's value by 0.03 eV on average (2% of the mean value), and by over 0.1 eV in 4 of 32, and the other direction's by 0.02 eV on average (1% of the mean value), and by over 0.1 eV in 3 of 32. In tests, mostly of metals' grain boundaries, a new search in a cell of about twice the area changed the easiest direction's value by 0.15 eV on average (8% of the mean value), and by over 0.1 eV in 7 of 12, and the other direction's by 0.13 eV on average (6% of the mean value), and by over 0.1 eV in 3 of 11. One ordered boundary or interface at 0 K isn't a real one, which is more disordered and has many routes.", "lab_check": "This sort missed its lab check, of activation energies in metals. Differences between guests in one metal were off by 0.41 eV, or 148% of their measured size. Differences between metals' self-diffusion were off by 0.50 eV, or 54% of their measured size. Most guests' measurements are of the triple product, which includes segregation, and were compared with the route's top over the guest in the perfect crystal. The median of three of our higher-energy boundaries stood for a polycrystal. Each was taken in its easiest direction, though a real polycrystal needs the harder ones too.", "clean_boundary": {"method": "r²SCAN", "crystal": "fcc", "sigma": 11, "disorientation_deg": 50.48, "energy_J_m2": 0.605, "excess_volume_A": 0.13, "work_of_separation_J_m2": 5.66, "roomiest_hole_radius_A": 2.08, "roomiest_hole_radius_in_the_bulk_A": 1.92, "repeat_in_coincidence_cells": 1, "found_by": "A search of 2,755 trials on interatomic potentials, ranked by the learned PET-MAD, varied the grains' slide, the boundary's number of atoms and its repeat, at the crystal's composition. r²SCAN relaxed the lowest candidates, and this is the lowest of those that ended soundly, or the simplest that ties with it."}, "in_the_perfect_crystal": [{"defect": "Sb on a site", "searched": {"PET-MAD": {"starts": 5, "forms": 1}, "r²SCAN": {"forms": 1}}, "forms": [{"form": "A", "Sb": {"neighbours_A": {"Ir": [2.76, 2.76, 2.76, 2.76, 2.76, 2.76, 2.76, 2.76, 2.76, 2.76, 2.76, 2.76]}, "next_atom_beyond_those_A": 3.84, "Voronoi_volume_A3": 14.9, "from_the_nearest_Ir_site_A": 0.0, "Bader_charge_e": 1.04}, "over_the_lowest_form_eV": {"r²SCAN": 0.0}}], "lowest_form_over_the_lowest_state_of_Sb_here_eV": {"r²SCAN": 0.0, "PBEsol": 0.0, "RPBE": 0.0}}, {"defect": "Sb in place of Ir, with one Ir vacancy", "searched": {"PET-MAD": {"starts": 20, "forms": 4, "paths": 8}, "r²SCAN": {"forms": 2, "paths": 2, "further_tops_looked_at": 1}}, "forms": [{"form": "A", "Sb": {"neighbours_A": {"Ir": [2.67, 2.67, 2.67, 2.67, 2.77, 2.77, 2.85, 2.85, 2.85, 2.85, 2.93]}, "next_atom_beyond_those_A": 3.68, "Voronoi_volume_A3": 16.4, "from_the_nearest_Ir_site_A": 0.21, "Bader_charge_e": 0.98}, "emptiest_Ir_site_before_it_was_emptied": {"neighbours_A": {"Ir": [2.72, 2.72, 2.72, 2.72, 2.72, 2.72, 2.72, 2.72, 2.72, 2.72, 2.72, 2.72]}, "next_atom_beyond_those_A": 3.84, "Voronoi_volume_A3": 14.2}, "nearest_atom_to_that_site_now_A": 2.51, "Sb_to_that_A": 2.51, "over_the_lowest_form_eV": {"r²SCAN": 0.0}}, {"form": "B", "Sb": {"neighbours_A": {"Ir": [2.75, 2.75, 2.75, 2.75, 2.75, 2.76, 2.77, 2.77, 2.77, 2.77, 2.79, 2.79]}, "next_atom_beyond_those_A": 3.83, "Voronoi_volume_A3": 14.9, "from_the_nearest_Ir_site_A": 0.01, "Bader_charge_e": 1.01}, "emptiest_Ir_site_before_it_was_emptied": {"neighbours_A": {"Ir": [2.72, 2.72, 2.72, 2.72, 2.72, 2.72, 2.72, 2.72, 2.72, 2.72, 2.72, 2.72]}, "next_atom_beyond_those_A": 3.84, "Voronoi_volume_A3": 14.2}, "nearest_atom_to_that_site_now_A": 2.64, "Sb_to_that_A": 4.7, "over_the_lowest_form_eV": {"r²SCAN": 0.61}}], "lowest_form_over_the_lowest_state_of_Sb_here_eV": {"r²SCAN": 1.04, "PBEsol": 1.26, "RPBE": 0.98}, "main_hops": [{"hop": 1, "between_forms": ["A", "A"], "atoms_that_move_A": [["Sb", 2.31]], "Sb_at_the_top": {"neighbours_A": {"Ir": [2.49, 2.49, 2.49, 2.49]}, "next_atom_beyond_those_A": 3.03, "Voronoi_volume_A3": 18.3, "Bader_charge_e": 1.06}, "top_over_its_two_ends_eV": {"r²SCAN": [0.79, 0.79]}, "top_over_the_lowest_form_eV": {"r²SCAN": 0.79}}, {"hop": 2, "between_forms": ["A", "B"], "atoms_that_move_A": [["Ir", 2.61]], "Ir_at_the_top": {"neighbours_A": {"Ir": [2.48, 2.48, 2.49, 2.51, 2.85, 2.91, 2.93, 2.98]}, "next_atom_beyond_those_A": 3.43, "Voronoi_volume_A3": 17.7, "Bader_charge_e": 0.06}, "top_over_its_two_ends_eV": {"r²SCAN": [2.71, 2.1]}, "top_over_the_lowest_form_eV": {"r²SCAN": 2.71}}], "lowest_route_in_any_direction": {"hops_in_a_repeat": 7, "repeat_A": 2.72, "highest_hop": 2, "migration_barrier_eV": {"r²SCAN": 2.71, "PBEsol": 2.83, "RPBE": 2.53}}}, {"defect": "Sb as an interstitial, or on a site beside an interstitial Ir atom", "not_calculated": "The learned potential put this defect's forms, and any routes that it found, over 1 eV above another's."}], "at_the_boundary": [{"defect": "Sb on a site", "searched": {"PET-MAD": {"starts": 20, "forms": 4}, "r²SCAN": {"forms": 2}}, "forms": [{"form": "A", "Sb": {"height_A": 1.25, "neighbours_A": {"Ir": [2.57, 2.72, 2.72, 2.73, 2.76, 2.76, 2.76, 2.77, 2.82, 2.82, 2.83]}, "next_atom_beyond_those_A": 3.72, "Voronoi_volume_A3": 15.4, "from_the_nearest_Ir_site_A": 0.05, "Bader_charge_e": 1.0}, "over_the_lowest_form_eV": {"r²SCAN": 0.0}}], "lowest_form_over_the_lowest_state_of_Sb_here_eV": {"r²SCAN": 0.0, "PBEsol": 0.0, "RPBE": 0.0}}, {"defect": "Sb in place of Ir, with one Ir vacancy", "searched": {"PET-MAD": {"starts": 103, "forms": 87, "paths": 345}, "r²SCAN": {"forms": 13, "paths": 11, "further_tops_looked_at": 7}}, "forms": [{"form": "A", "Sb": {"height_A": 0.73, "neighbours_A": {"Ir": [2.61, 2.66, 2.66, 2.78, 2.78, 2.92, 2.92, 2.99, 3.17, 3.17]}, "next_atom_beyond_those_A": 3.39, "Voronoi_volume_A3": 18.6, "from_the_nearest_Ir_site_A": 0.57, "Bader_charge_e": 0.96}, "emptiest_Ir_site_before_it_was_emptied": {"height_A": 1.29, "neighbours_A": {"Ir": [2.58, 2.67, 2.67, 2.67, 2.67, 2.68, 2.72, 2.72, 2.76, 2.76, 2.8]}, "next_atom_beyond_those_A": 3.75, "Voronoi_volume_A3": 14.6}, "nearest_atom_to_that_site_now_A": 2.02, "Sb_to_that_A": 2.02, "over_the_lowest_form_eV": {"r²SCAN": 0.0}}, {"form": "B", "Sb": {"height_A": 1.27, "neighbours_A": {"Ir": [2.56, 2.63, 2.66, 2.72, 2.74, 2.8, 2.82, 2.84, 2.91, 2.93]}, "next_atom_beyond_those_A": 3.55, "Voronoi_volume_A3": 16.9, "from_the_nearest_Ir_site_A": 0.19, "Bader_charge_e": 0.96}, "emptiest_Ir_site_before_it_was_emptied": {"height_A": 1.29, "neighbours_A": {"Ir": [2.58, 2.67, 2.67, 2.67, 2.67, 2.68, 2.72, 2.72, 2.76, 2.76, 2.8]}, "next_atom_beyond_those_A": 3.75, "Voronoi_volume_A3": 14.6}, "nearest_atom_to_that_site_now_A": 2.51, "Sb_to_that_A": 2.53, "over_the_lowest_form_eV": {"r²SCAN": 0.34}}, {"form": "C", "Sb": {"height_A": 0.99, "neighbours_A": {"Ir": [2.5, 2.54, 2.62, 2.62, 2.63, 2.92, 2.92, 3.2, 3.2]}, "next_atom_beyond_those_A": 3.61, "Voronoi_volume_A3": 18.1, "from_the_nearest_Ir_site_A": 1.4, "Bader_charge_e": 0.97}, "emptiest_Ir_site_before_it_was_emptied": {"height_A": 1.29, "neighbours_A": {"Ir": [2.58, 2.67, 2.67, 2.67, 2.67, 2.68, 2.72, 2.72, 2.76, 2.76, 2.8]}, "next_atom_beyond_those_A": 3.75, "Voronoi_volume_A3": 14.6}, "nearest_atom_to_that_site_now_A": 1.4, "Sb_to_that_A": 1.4, "over_the_lowest_form_eV": {"r²SCAN": 0.45}}, {"form": "D", "Sb": {"height_A": 1.18, "neighbours_A": {"Ir": [2.54, 2.67, 2.68, 2.75, 2.75, 2.78, 2.83, 2.84, 2.86, 2.9]}, "next_atom_beyond_those_A": 3.57, "Voronoi_volume_A3": 16.9, "from_the_nearest_Ir_site_A": 0.19, "Bader_charge_e": 0.96}, "emptiest_Ir_site_before_it_was_emptied": {"height_A": 0.0, "neighbours_A": {"Ir": [2.72, 2.72, 2.74, 2.74, 2.74, 2.74, 2.76, 2.76, 2.76, 2.76, 2.8, 2.8]}, "next_atom_beyond_those_A": 3.9, "Voronoi_volume_A3": 15.0}, "nearest_atom_to_that_site_now_A": 2.58, "Sb_to_that_A": 2.58, "over_the_lowest_form_eV": {"r²SCAN": 0.65}}, {"form": "E", "Sb": {"height_A": 0.06, "neighbours_A": {"Ir": [2.7, 2.71, 2.75, 2.78, 2.79, 2.8, 2.84, 2.84, 2.85, 2.85, 2.86]}, "next_atom_beyond_those_A": 3.81, "Voronoi_volume_A3": 16.8, "from_the_nearest_Ir_site_A": 0.1, "Bader_charge_e": 0.9}, "emptiest_Ir_site_before_it_was_emptied": {"height_A": 1.29, "neighbours_A": {"Ir": [2.58, 2.67, 2.67, 2.67, 2.67, 2.68, 2.72, 2.72, 2.76, 2.76, 2.8]}, "next_atom_beyond_those_A": 3.75, "Voronoi_volume_A3": 14.6}, "nearest_atom_to_that_site_now_A": 2.54, "Sb_to_that_A": 2.68, "over_the_lowest_form_eV": {"r²SCAN": 0.68}}, {"form": "F", "Sb": {"height_A": 1.23, "neighbours_A": {"Ir": [2.56, 2.72, 2.73, 2.74, 2.74, 2.74, 2.78, 2.79, 2.8, 2.81, 2.83]}, "next_atom_beyond_those_A": 3.73, "Voronoi_volume_A3": 15.3, "from_the_nearest_Ir_site_A": 0.07, "Bader_charge_e": 0.99}, "emptiest_Ir_site_before_it_was_emptied": {"height_A": 1.29, "neighbours_A": {"Ir": [2.58, 2.67, 2.67, 2.67, 2.67, 2.68, 2.72, 2.72, 2.76, 2.76, 2.8]}, "next_atom_beyond_those_A": 3.75, "Voronoi_volume_A3": 14.6}, "nearest_atom_to_that_site_now_A": 2.5, "Sb_to_that_A": 3.69, "over_the_lowest_form_eV": {"r²SCAN": 0.86}}, {"form": "G", "Sb": {"height_A": 0.0, "neighbours_A": {"Ir": [2.75, 2.75, 2.77, 2.78, 2.78, 2.78, 2.78, 2.79, 2.86, 2.86, 2.88, 2.91]}, "next_atom_beyond_those_A": 3.82, "Voronoi_volume_A3": 15.9, "from_the_nearest_Ir_site_A": 0.11, "Bader_charge_e": 0.94}, "emptiest_Ir_site_before_it_was_emptied": {"height_A": 1.29, "neighbours_A": {"Ir": [2.58, 2.67, 2.67, 2.67, 2.67, 2.68, 2.72, 2.72, 2.76, 2.76, 2.8]}, "next_atom_beyond_those_A": 3.75, "Voronoi_volume_A3": 14.6}, "nearest_atom_to_that_site_now_A": 2.51, "Sb_to_that_A": 4.79, "over_the_lowest_form_eV": {"r²SCAN": 1.12}}, {"form": "H", "Sb": {"height_A": 0.0, "neighbours_A": {"Ir": [2.75, 2.76, 2.76, 2.76, 2.77, 2.8, 2.81, 2.81, 2.83, 2.84, 2.92, 2.92]}, "next_atom_beyond_those_A": 3.79, "Voronoi_volume_A3": 15.9, "from_the_nearest_Ir_site_A": 0.11, "Bader_charge_e": 0.97}, "emptiest_Ir_site_before_it_was_emptied": {"height_A": 0.0, "neighbours_A": {"Ir": [2.72, 2.72, 2.74, 2.74, 2.74, 2.74, 2.76, 2.76, 2.76, 2.76, 2.8, 2.8]}, "next_atom_beyond_those_A": 3.9, "Voronoi_volume_A3": 15.0}, "nearest_atom_to_that_site_now_A": 2.61, "Sb_to_that_A": 5.38, "over_the_lowest_form_eV": {"r²SCAN": 1.22}}], "lowest_form_over_the_lowest_state_of_Sb_here_eV": {"r²SCAN": 0.57, "PBEsol": 0.7, "RPBE": 0.48}, "main_hops": [{"hop": 1, "between_forms": ["B", "C"], "atoms_that_move_A": [["Sb", 1.21]], "Sb_at_the_top": {"height_A": 1.1, "neighbours_A": {"Ir": [2.53, 2.55, 2.55, 2.6, 2.86, 2.87, 2.96]}, "next_atom_beyond_those_A": 3.24, "Voronoi_volume_A3": 17.9, "Bader_charge_e": 0.97}, "top_over_its_two_ends_eV": {"r²SCAN": [0.19, 0.09]}, "top_over_the_lowest_form_eV": {"r²SCAN": 0.54}}, {"hop": 2, "between_forms": ["E", "D"], "atoms_that_move_A": [["Sb", 2.5]], "Sb_at_the_top": {"height_A": 0.67, "neighbours_A": {"Ir": [2.45, 2.47, 2.49, 2.59, 2.92, 2.95, 3.0]}, "next_atom_beyond_those_A": 3.44, "Voronoi_volume_A3": 18.9, "Bader_charge_e": 1.01}, "top_over_its_two_ends_eV": {"r²SCAN": [0.81, 0.84]}, "top_over_the_lowest_form_eV": {"r²SCAN": 1.49}}, {"hop": 3, "between_forms": ["A", "F"], "atoms_that_move_A": [["Ir", 2.69]], "Ir_at_the_top": {"height_A": 1.04, "neighbours_A": {"Ir": [2.5, 2.59, 2.61, 2.76, 2.78, 2.88, 3.1], "Sb": [2.52]}, "next_atom_beyond_those_A": 3.28, "Voronoi_volume_A3": 17.5, "Bader_charge_e": -0.11}, "top_over_its_two_ends_eV": {"r²SCAN": [1.89, 1.03]}, "top_over_the_lowest_form_eV": {"r²SCAN": 1.89}}, {"hop": 4, "between_forms": ["B", "F"], "atoms_that_move_A": [["Ir", 2.43]], "Ir_at_the_top": {"height_A": 0.07, "neighbours_A": {"Ir": [2.5, 2.56, 2.63, 2.76, 2.83, 3.05], "Sb": [2.99]}, "next_atom_beyond_those_A": 3.23, "Voronoi_volume_A3": 18.7, "Bader_charge_e": 0.04}, "top_over_its_two_ends_eV": {"r²SCAN": [1.57, 1.06]}, "top_over_the_lowest_form_eV": {"r²SCAN": 1.92}}, {"hop": 5, "between_forms": ["A", "D"], "atoms_that_move_A": [["Ir", 2.86]], "Ir_at_the_top": {"height_A": 0.83, "neighbours_A": {"Ir": [2.42, 2.45, 2.67, 2.75, 2.85, 2.95], "Sb": [2.47]}, "next_atom_beyond_those_A": 3.35, "Voronoi_volume_A3": 18.3, "Bader_charge_e": -0.12}, "top_over_its_two_ends_eV": {"r²SCAN": [3.03, 2.38]}, "top_over_the_lowest_form_eV": {"r²SCAN": 3.03}}, {"hop": 6, "between_forms": ["G", "H"], "atoms_that_move_A": [["Ir", 2.76]], "Ir_at_the_top": {"height_A": 0.7, "neighbours_A": {"Ir": [2.38, 2.49, 2.49, 2.81, 2.85, 2.88, 2.99]}, "next_atom_beyond_those_A": 3.42, "Voronoi_volume_A3": 18.3, "Bader_charge_e": 0.11}, "top_over_its_two_ends_eV": {"r²SCAN": [1.96, 1.86]}, "top_over_the_lowest_form_eV": {"r²SCAN": 3.08}}], "lowest_route_along_[1-10]": {"hops_in_a_repeat": 6, "repeat_A": {"[1-10]": 2.72, "[33-2]": 0.0}, "highest_hop": 4, "migration_barrier_eV": {"r²SCAN": 1.92, "PBEsol": 2.02, "RPBE": 1.82}}, "lowest_route_along_[33-2]": {"hops_in_a_repeat": 14, "repeat_A": {"[1-10]": 1.36, "[33-2]": 4.51}, "highest_hop": 6, "migration_barrier_eV": {"r²SCAN": 3.08, "PBEsol": 3.24, "RPBE": 2.88}}}, {"defect": "Sb as an interstitial, or on a site beside an interstitial Ir atom", "not_calculated": "The learned potential put this defect's forms, and any routes that it found, over 1 eV above another's."}], "result": {"in the perfect crystal": {"carried_in_r²SCAN_by": "Sb in place of Ir, with one Ir vacancy", "activation_energy_eV": {"r²SCAN": 3.76, "PBEsol": 4.09, "RPBE": 3.51}}, "along [1-10]": {"carried_in_r²SCAN_by": "Sb in place of Ir, with one Ir vacancy", "activation_energy_eV": {"r²SCAN": 2.48, "PBEsol": 2.71, "RPBE": 2.3}}, "along [33-2]": {"carried_in_r²SCAN_by": "Sb in place of Ir, with one Ir vacancy", "activation_energy_eV": {"r²SCAN": 3.65, "PBEsol": 3.93, "RPBE": 3.37}}, "segregation_energy_eV_negative_if_bound": {"r²SCAN": -0.63, "PBEsol": -0.65, "RPBE": -0.6}, "easiest_top_over_the_lowest_state_in_the_perfect_crystal_eV": {"r²SCAN": 1.86, "PBEsol": 2.06, "RPBE": 1.7}, "easiest_direction_less_the_perfect_crystal_eV": {"r²SCAN": -1.27, "PBEsol": -1.38, "RPBE": -1.2}, "agreement": "The methods agree on the sign. In r²SCAN, PBEsol and RPBE the activation energy is lower along the boundary. They span 0.18 eV, or 13% of the largest.", "with_the_segregation_energy_counted": {"about": "That difference plus the segregation energy is the change in the activation energy of the flux of Sb, while it's dilute and in equilibrium with the perfect crystal. A strongly bound one soon fills its sites, and then gains less.", "easiest_direction_less_the_perfect_crystal_eV": {"r²SCAN": -1.9, "PBEsol": -2.03, "RPBE": -1.81}, "agreement": "The methods agree on the sign. In r²SCAN, PBEsol and RPBE that flux has a lower activation energy along the boundary. They span 0.22 eV, or 11% of the largest."}, "log10_rates": {"about": "The common logarithm of (kT/h) exp(−E/kT), per second, with that activation energy as E. The prefactor is assumed, and entropies and correlation are left out, so it may be off by a few powers of ten.", "at_100_C": {"easiest direction": {"r²SCAN": -20.6, "PBEsol": -23.7, "RPBE": -18.2, "spread": 5.5}, "perfect crystal": {"r²SCAN": -37.9, "PBEsol": -42.3, "RPBE": -34.5, "spread": 7.8}}, "at_400_C": {"easiest direction": {"r²SCAN": -5.4, "PBEsol": -7.1, "RPBE": -4.1, "spread": 3.0}, "perfect crystal": {"r²SCAN": -15.0, "PBEsol": -17.5, "RPBE": -13.1, "spread": 4.4}}}}, "structures": {"of": "Sb in place of Ir, with one Ir vacancy, at the boundary, relaxed in r²SCAN", "cell_A": [[9.5158, -4.5086, 0.0], [0.0, 9.0173, 0.0], [0.0, 0.0, 25.7641]], "boundary_at_z_A": 12.88, "symbols": "Ir Ir Ir Ir Ir Ir Ir Ir Ir Ir Ir Ir Ir Ir Ir Ir Ir Ir Ir Ir Ir Ir Ir Ir Ir Ir Ir Ir Ir Ir Ir Ir Ir Ir Ir Ir Ir Ir Ir Ir Ir Ir Ir Ir Ir Ir Ir Ir Ir Ir Ir Ir Ir Ir Ir Ir Ir Ir Ir Ir Ir Ir Ir Ir Ir Ir Ir Ir Ir Ir Ir Ir Ir Ir Ir Ir Ir Ir Ir Ir Ir Ir Ir Ir Ir Ir Ir Ir Ir Ir Ir Ir Ir Ir Ir Ir Ir Ir Ir Ir Ir Ir Ir Ir Ir Ir Ir Ir Ir Ir Ir Ir Ir Ir Ir Ir Ir Ir Ir Ir Ir Ir Ir Ir Ir Ir Ir Ir Ir Ir Ir Ir Ir Ir Ir Ir Ir Ir Ir Ir Ir Ir Ir Ir Ir Ir Ir Ir Ir Ir Ir Ir Sb", "lowest_form_A": [[0.68, 2.23, 0.0], [2.04, 0.2, 1.29], [2.04, 0.2, 24.47], [2.04, 6.74, 0.0], [3.4, 4.71, 1.29], [3.4, 4.71, 24.47], [3.4, 2.23, 0.0], [4.76, 0.2, 1.29], [4.76, 0.2, 24.47], [4.76, 6.74, 0.0], [6.12, 4.71, 1.29], [6.12, 4.71, 24.47], [6.12, 2.23, 0.0], [7.48, 0.2, 1.29], [7.48, 0.2, 24.47], [7.48, 6.74, 0.0], [8.84, 4.71, 1.29], [8.84, 4.71, 24.47], [8.84, 2.23, 0.0], [10.2, 0.2, 1.29], [10.2, 0.2, 24.47], [2.04, 2.67, 2.34], [0.68, 0.62, 3.56], [3.4, 3.07, 4.7], [2.04, 1.02, 5.87], [2.04, 3.48, 7.03], [0.69, 1.44, 8.19], [3.39, 3.89, 9.33], [2.04, 1.84, 10.55], [3.46, 2.24, 12.91], [2.04, 1.86, 15.22], [3.38, 3.9, 16.41], [0.69, 1.44, 17.58], [2.04, 3.48, 18.74], [2.04, 1.02, 19.89], [3.4, 3.07, 21.07], [0.68, 0.62, 22.21], [2.04, 2.67, 23.42], [3.4, 7.18, 2.34], [2.04, 5.13, 3.56], [4.76, 7.58, 4.7], [3.4, 5.53, 5.87], [3.4, 7.99, 7.02], [2.04, 5.95, 8.21], [4.76, 8.4, 9.33], [3.41, 6.36, 10.52], [3.41, 8.81, 11.6], [4.75, 6.76, 12.9], [3.41, 8.82, 14.18], [3.39, 6.32, 15.22], [4.75, 8.39, 16.44], [2.04, 5.95, 17.54], [3.4, 7.99, 18.75], [3.4, 5.53, 19.89], [4.76, 7.58, 21.07], [2.04, 5.13, 22.2], [3.4, 7.18, 23.42], [4.76, 2.67, 2.34], [3.4, 0.62, 3.56], [6.11, 3.07, 4.71], [4.76, 1.02, 5.87], [4.76, 3.48, 7.02], [3.4, 1.44, 8.19], [6.12, 3.89, 9.33], [4.75, 1.85, 10.54], [4.77, 4.29, 11.6], [6.13, 2.28, 12.89], [4.76, 4.3, 14.19], [4.74, 1.86, 15.24], [6.12, 3.89, 16.44], [3.39, 1.44, 17.58], [4.76, 3.48, 18.74], [4.76, 1.02, 19.9], [6.11, 3.07, 21.05], [3.4, 0.62, 22.21], [4.76, 2.67, 23.42], [6.12, 7.18, 2.35], [4.76, 5.13, 3.56], [7.48, 7.58, 4.71], [6.12, 5.53, 5.87], [6.12, 7.99, 7.02], [4.76, 5.94, 8.2], [7.48, 8.4, 9.33], [6.12, 6.34, 10.55], [6.11, 8.81, 11.6], [7.47, 6.78, 12.89], [6.12, 8.82, 14.18], [6.12, 6.35, 15.23], [7.48, 8.4, 16.44], [4.76, 5.94, 17.57], [6.12, 7.99, 18.75], [6.12, 5.53, 19.9], [7.49, 7.58, 21.05], [4.76, 5.13, 22.2], [6.12, 7.18, 23.42], [7.48, 2.67, 2.35], [6.12, 0.62, 3.56], [8.84, 3.07, 4.7], [7.48, 1.02, 5.87], [7.48, 3.48, 7.02], [6.11, 1.43, 8.2], [8.84, 3.89, 9.33], [7.47, 1.84, 10.55], [7.49, 4.3, 11.6], [8.85, 2.25, 12.9], [7.48, 4.31, 14.18], [7.48, 1.84, 15.23], [8.85, 3.89, 16.44], [6.11, 1.42, 17.57], [7.48, 3.48, 18.75], [7.48, 1.02, 19.9], [8.84, 3.07, 21.07], [6.12, 0.62, 22.2], [7.48, 2.67, 23.42], [8.84, 7.18, 2.34], [7.48, 5.13, 3.56], [10.2, 7.58, 4.7], [8.84, 5.54, 5.87], [8.83, 7.99, 7.02], [7.48, 5.94, 8.2], [10.2, 8.4, 9.33], [8.85, 6.36, 10.54], [8.83, 8.8, 11.6], [10.14, 6.75, 12.91], [8.85, 8.81, 14.19], [8.86, 6.37, 15.24], [10.22, 8.4, 16.41], [7.49, 5.94, 17.57], [8.84, 7.99, 18.74], [8.84, 5.53, 19.9], [10.2, 7.58, 21.07], [7.48, 5.13, 22.2], [8.84, 7.18, 23.42], [10.2, 2.67, 2.34], [8.84, 0.62, 3.56], [11.56, 3.07, 4.7], [10.2, 1.02, 5.87], [10.19, 3.48, 7.02], [8.84, 1.44, 8.19], [11.56, 3.89, 9.34], [10.18, 1.85, 10.53], [10.18, 4.31, 11.59], [11.56, 2.35, 12.91], [10.19, 4.32, 14.18], [10.21, 1.81, 15.22], [11.56, 3.89, 16.42], [8.84, 1.44, 17.57], [10.2, 3.48, 18.74], [10.2, 1.02, 19.89], [11.56, 3.07, 21.07], [8.84, 0.62, 22.2], [10.2, 2.67, 23.42], [2.04, 4.36, 12.16]], "top_of_the_easiest_route_A": [[0.68, 2.23, 0.0], [2.04, 0.2, 1.29], [2.04, 0.2, 24.47], [2.04, 6.74, 0.0], [3.4, 4.71, 1.29], [3.4, 4.71, 24.47], [3.4, 2.23, 0.0], [4.76, 0.2, 1.29], [4.76, 0.2, 24.47], [4.76, 6.74, 0.0], [6.12, 4.71, 1.29], [6.12, 4.71, 24.47], [6.12, 2.23, 0.0], [7.48, 0.2, 1.29], [7.48, 0.2, 24.47], [7.48, 6.74, 0.0], [8.84, 4.71, 1.29], [8.84, 4.71, 24.47], [8.84, 2.23, 0.0], [10.2, 0.2, 1.29], [10.2, 0.2, 24.47], [2.04, 2.67, 2.34], [0.68, 0.62, 3.56], [3.39, 3.07, 4.69], [2.04, 1.02, 5.86], [2.03, 3.48, 7.02], [0.68, 1.42, 8.2], [3.43, 3.89, 9.28], [2.05, 1.83, 10.53], [3.47, 2.18, 12.92], [2.16, 4.33, 14.16], [2.06, 1.86, 15.23], [3.44, 3.89, 16.43], [0.69, 1.43, 17.57], [2.05, 3.49, 18.74], [2.05, 1.03, 19.9], [3.4, 3.07, 21.07], [0.68, 0.62, 22.21], [2.04, 2.67, 23.42], [3.4, 7.18, 2.34], [2.04, 5.13, 3.56], [4.75, 7.58, 4.7], [3.4, 5.53, 5.87], [3.39, 7.99, 7.02], [2.03, 5.95, 8.21], [4.75, 8.41, 9.32], [3.43, 6.37, 10.54], [3.4, 8.83, 11.6], [4.77, 6.88, 12.9], [3.41, 8.83, 14.2], [3.42, 6.36, 15.24], [4.77, 8.4, 16.44], [2.04, 5.94, 17.57], [3.4, 7.99, 18.75], [3.4, 5.53, 19.9], [4.76, 7.58, 21.07], [2.04, 5.13, 22.21], [3.4, 7.18, 23.42], [4.76, 2.67, 2.34], [3.4, 0.62, 3.56], [6.11, 3.07, 4.7], [4.75, 1.02, 5.86], [4.76, 3.48, 7.0], [3.4, 1.44, 8.18], [6.1, 3.89, 9.33], [4.76, 1.88, 10.54], [6.18, 2.17, 12.89], [4.9, 4.38, 12.81], [4.77, 1.86, 15.24], [6.1, 3.89, 16.43], [3.41, 1.45, 17.58], [4.76, 3.49, 18.74], [4.76, 1.03, 19.9], [6.12, 3.07, 21.07], [3.4, 0.62, 22.21], [4.76, 2.67, 23.42], [6.12, 7.18, 2.35], [4.76, 5.13, 3.56], [7.48, 7.58, 4.7], [6.12, 5.53, 5.87], [6.11, 7.99, 7.01], [4.76, 5.95, 8.22], [7.46, 8.39, 9.33], [6.11, 6.34, 10.55], [6.1, 8.83, 11.59], [7.48, 6.77, 12.89], [6.13, 8.83, 14.18], [6.11, 6.35, 15.24], [7.48, 8.4, 16.44], [4.76, 5.95, 17.55], [6.13, 7.99, 18.75], [6.12, 5.53, 19.9], [7.49, 7.58, 21.06], [4.76, 5.13, 22.2], [6.12, 7.18, 23.42], [7.48, 2.67, 2.35], [6.12, 0.62, 3.55], [8.82, 3.07, 4.71], [7.47, 1.03, 5.86], [7.47, 3.48, 7.02], [6.1, 1.44, 8.19], [8.81, 3.91, 9.34], [7.46, 1.86, 10.53], [7.38, 4.3, 11.61], [8.85, 2.26, 12.89], [7.39, 4.32, 14.17], [7.47, 1.86, 15.24], [8.82, 3.9, 16.43], [6.12, 1.45, 17.59], [7.48, 3.49, 18.74], [7.48, 1.02, 19.91], [8.83, 3.07, 21.05], [6.12, 0.62, 22.21], [7.48, 2.67, 23.42], [8.84, 7.18, 2.35], [7.47, 5.13, 3.56], [10.2, 7.58, 4.7], [8.84, 5.54, 5.87], [8.82, 7.99, 7.0], [7.48, 5.94, 8.2], [10.16, 8.38, 9.29], [8.84, 6.35, 10.55], [8.81, 8.8, 11.59], [10.17, 6.75, 12.9], [8.86, 8.82, 14.18], [8.85, 6.35, 15.23], [10.21, 8.4, 16.43], [7.48, 5.94, 17.57], [8.85, 8.0, 18.74], [8.84, 5.54, 19.9], [10.21, 7.58, 21.05], [7.48, 5.13, 22.2], [8.84, 7.18, 23.42], [10.19, 2.67, 2.35], [8.83, 0.62, 3.56], [11.55, 3.07, 4.7], [10.19, 1.02, 5.87], [10.19, 3.48, 7.02], [8.82, 1.43, 8.2], [11.55, 3.88, 9.33], [10.17, 1.86, 10.54], [10.18, 4.31, 11.6], [11.57, 2.34, 12.93], [10.18, 4.32, 14.19], [10.21, 1.84, 15.22], [11.57, 3.89, 16.44], [8.84, 1.43, 17.57], [10.2, 3.48, 18.74], [10.2, 1.03, 19.9], [11.56, 3.07, 21.07], [8.84, 0.62, 22.21], [10.2, 2.67, 23.42], [2.17, 4.31, 11.6]]}, "run_times": ["search for forms and paths on the learned potential PET-MAD, 13 runs (107 to 154 atoms): 2 to 2,542 s each on 8 vCPUs (AMD EPYC, Intel Xeon).", "search for forms and paths on the learned potential PET-MAD, 2 runs (153 to 155 atoms): 1,463 to 5,140 s each on 16 vCPUs (AMD EPYC, Intel Xeon).", "force constants on the learned potential PET-MAD, from which DFT's optimiser starts, 9 runs (153 to 154 atoms): 47 to 253 s each on 8 vCPUs (AMD EPYC, Intel Xeon).", "r²SCAN relaxations of forms, paths and saddles in the DFT code, 11 runs (153 to 154 atoms): 15 to 95 s each on one H100.", "r²SCAN single point, with a search for lower electronic states, in the DFT code, 20 runs (107 to 154 atoms): 41 to 93 s each on one H100.", "PBEsol stresses of the perfect crystal, for its lattice, in the DFT code (1 atoms): 5 s on 16 vCPUs (AMD EPYC).", "PBEsol single point, with a search for lower electronic states, in the DFT code, 6 runs (153 to 154 atoms): 25 to 43 s each on one H100.", "RPBE stresses of the perfect crystal, for its lattice, in the DFT code (1 atoms): 5 s on 16 vCPUs (AMD EPYC).", "RPBE single point, with a search for lower electronic states, in the DFT code, 6 runs (153 to 154 atoms): 25 to 29 s each on one H100.", "r²SCAN single point, with a search for lower electronic states, in the DFT code, 2 runs (108 to 154 atoms): 49 to 67 s each on one H200.", "PBEsol single point, with a search for lower electronic states, in the DFT code (154 atoms): 23 s on one H200.", "RPBE single point, with a search for lower electronic states, in the DFT code (154 atoms): 34 s on one H200.", "r²SCAN relaxations of forms, paths and saddles in the DFT code, 5 runs (107 to 108 atoms): 349 to 847 s each on 8 vCPUs (AMD EPYC 9755).", "PBEsol single point, with a search for lower electronic states, in the DFT code, 4 runs (107 to 108 atoms): 201 to 257 s each on 8 vCPUs (AMD EPYC, AMD EPYC 9755).", "RPBE single point, with a search for lower electronic states, in the DFT code, 4 runs (107 to 108 atoms): 221 to 323 s each on 8 vCPUs (AMD EPYC, AMD EPYC 9755)."]}